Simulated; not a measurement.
{"formula": "K2UO2Se2", "space_group": "C2/m", "property": "Bader charges", "method": {"name": "r²SCAN, with Bader's analysis of the density", "program": "our DFT code", "known_error": "In our tests on over 100 crystals, our DFT code's and VASP's mean charges of an element differed by 0.01 e in the median, and by about 0.3 e at most, in perchlorates, where our DFT code's match a calculation with all the electrons."}, "notes": ["A Bader charge is not an oxidation state: in a salt it's usually smaller, and in an alloy it also counts how the atoms share the space.", "Our own script averages the atoms' charges, and gives any maximum of the density on a bond between two like atoms of a non-metal or metalloid to those atoms.", "The values leave out spin–orbit coupling.", "The remaining notes are on the crystal's structure and ground state.", "The gap in r²SCAN is typically 20 to 30% too narrow, by our tests.", "With spin–orbit coupling a gap in r²SCAN is usually too narrow, so it needn't be nearer the real one than the gap without."], "values": {"mean_charges_e": {"K": 0.85, "U": 2.57, "O": -1.03, "Se": -1.1}, "mean_basin_volumes_Å3": {"K": 21.2, "U": 17.2, "O": 17.2, "Se": 40.2}}, "structure": {"cell": {"a": 12.731, "b": 4.216, "c": 7.569, "beta": 120.9}, "sites": [["K", "4i", 0.1837, 0, 0.7121], ["U", "2a", 0, 0, 0], ["O", "4i", 0.1603, 0, 0.0703], ["Se", "4i", 0.4531, 0, 0.7154]], "relaxed_in": "r²SCAN", "starting_structure": "a guess, made by putting other elements into another crystal's structure, and relaxing or resizing it with learned potentials"}, "ground_state": {"method": "r²SCAN", "program": "our DFT code", "energy_above_hull_meV_per_atom": 0, "magnetic_order": "none"}, "run_times": {"this_property": ["Our DFT code, r²SCAN single point with Bader charges (7 atoms, 225 k-points): 46 s on 4 vCPUs (Intel Xeon)."]}}